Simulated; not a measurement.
{"material": "Pnnm CuSe₂(010) on Fm-3m Mg₂Ge(110)", "family": "metals on semiconductors and insulators", "design": {"substrate": "Mg2Ge", "film": "CuSe2", "fit": 1}, "method": "One abrupt interface between two stoichiometric slabs in vacuum, at 0 K, with the film strained to the substrate. Indices are on the axes of each space group's standard setting. Each crystal was relaxed beforehand in r²SCAN+rVV10 in VASP. The learned potential PET-MAD ranked its faces and endings, and with D3 chose the arrangement, and but for magnetic metals and some other magnets set the film's thinning and inner displacements and each slab's far face, which DFT holds as they are. r²SCAN+rVV10 in our DFT code (PAW, 480 eV, dipole correction) relaxed up to 6 Å on each side of the interface, and the same atoms of each slab alone, for up to three pairs of endings. The values are those of the pair with the highest work of separation less the cost of its two cuts, which is the potential's less what the bare slabs gain in DFT. Band edges are those of the unstrained bulk crystals in HSE06, plus any spin–orbit shift from r²SCAN in VASP, lined up by the atoms' potentials in each slab's middle, and followed to the interface along any field there.", "check_against_measurements": {"summary": "The barriers were compared with published measurements on 249 pairs, whatever face was measured and with a pair's two barriers related by its measured gap, and were 0.45 eV off for electrons and 0.53 for holes (root mean square), with the largest misses on wide gaps. Their differences between two substrates under one metal beat predicting none, though for electrons only narrowly without the gaps of over 5 eV, but those between two metals on one substrate didn't: they were 0.44 eV off against 0.38, though 70% of those measured at 0.2 eV or more had the right sign. The works were compared with those of 62 pairs, mostly from liquid drops on ceramics or glass and then raised by 28% (the median by which the solid metals' calculated surface energies exceed their liquids' measured surface tensions), and were 0.76 J/m² too high on average, most of all on nitrides, SiC and diamond, and their differences were worse than predicting none (1.04 against 0.54 J/m²). The dipole is unchecked. Where two metals' barriers were calculated to differ by 0.65 eV or more, the measured difference was typically a third of that, so a ranking of metals is the calculation's, and may not hold in real contacts. The 25 electron barriers that were calculated at 0.6 eV or less, with 1.5 eV or more for holes, were 0.5 eV too low on average. About a fifth of the library was added after this comparison: most of its magnets, ordered alloys and semimetals, every crystal of over 24 atoms, and those with Pr, Nd or a noble gas. Eleven electron barriers with those metals, seven of them Cr's, were then 0.77 eV off, or 0.43 without Cr on BN, which was 2.2 eV too low. Three more were stopped unfinished.", "properties": {"electron barrier": {"bar": "missed, with an error in a change of substrate of 0.63 eV, against a bar of 0.40 and 1.31 for predicting no change", "least_change_taken_as_resolved": "0.65 eV"}, "hole barrier": {"bar": "missed, with an error in a change of substrate of 0.80 eV, against a bar of 0.40 and 1.71 for predicting no change", "least_change_taken_as_resolved": "0.8 eV"}}, "failed": {"a barrier's change between two metals on one substrate": "an error of 0.44 eV, against a bar of 0.40 and 0.38 for predicting no change", "work of separation": "an error in a change of 1.04 J/m², against a bar of 0.45 and 0.54 for predicting no change"}}, "known_limit": "Against measurements of liquid metals on crystals with a gap, this method's works of separation did worse than predicting no change. They are those of ideal, clean faces, and can be many times the measured ones, above all on diamond, SiC and nitrides. Our DFT code often warns that a k-mesh, which is shifted off Γ, lacks the crystal's symmetry. For 107 bulk crystals with that warning, the HSE06 gaps were within 0.1 eV of VASP's. Its effect on the slabs is untested.", "warnings": ["Nothing tests how far the two crystals would react in time, or whether this interface could be grown. Other faces, endings or oxygen contents can give very different values."], "caution": "Some of these results are doubtful; see the notes after them.", "substrate": {"formula": "Mg2Ge", "space_group": "Fm-3m", "lattice_lengths_A": [6.343, 6.343, 6.343], "face": "(110)", "cells_in_the_ending": 1, "outer_planes_before_relaxing": "Mg₂Ge, Mg₂Ge at 2.2 Å", "on_the_relaxed_bare_face": "each element's outermost atom lies at a depth of 0.0 Å for Ge and 0.1 Å for Mg", "hse06_gap_eV": 0.42, "r2scan_rvv10_gap_without_spin_orbit_coupling_eV": 0.39, "spin_orbit_coupling_included": true, "bare_ionisation_energy_eV": 4.12, "bare_electron_affinity_eV": 3.7}, "film": {"formula": "CuSe2", "space_group": "Pnnm", "lattice_lengths_A": [5.006, 6.195, 3.737], "face": "(010)", "cells_in_the_ending": 1, "outer_planes_before_relaxing": "Se, Cu at 0.7 Å, Se at 1.4 Å", "on_the_relaxed_bare_face": "each element's outermost atom lies at a depth of 0.0 Å for Se and 0.9 Å for Cu", "note": "The lattice lengths are the unstrained crystal's, and the bare levels the strained film's.", "bare_work_function_eV": 5.27}, "fit": "3 cells of CuSe₂(010) on 2 of Mg₂Ge(110), with [101] along [001], in 56.9 Å² and 96 atoms; the film is strained by +3.5% and −2.0% in the plane and −0.8% along its normal", "values": {"electron_barrier_eV": 0.51, "hole_barrier_eV": -0.09, "work_of_separation_J_per_m2": 2.25, "shortest_distance_across_A": 2.5, "interface_dipole_eV": 1.05}, "standard_errors": {"electron_barrier_eV": 0.2, "hole_barrier_eV": 0.2, "interface_dipole_eV": 0.2}, "definitions": {"electron_barrier_eV": "The substrate's conduction edge less the Fermi level.", "hole_barrier_eV": "The Fermi level less the substrate's valence edge.", "work_of_separation_J_per_m2": "The energy to part the interface into two relaxed slabs, with the film still strained.", "shortest_distance_across_A": "The shortest distance between an atom of the substrate and one of the film.", "interface_dipole_eV": "How far joining raises the film's levels against the substrate's, from where a common vacuum level puts them.", "standard_errors": "Rough allowances for tied endings, a field in a slab, charge in r²SCAN's bands or a semimetal's gap on the k-mesh. They aren't statistical, and leave out the method's own error."}, "search": ["the learned potential PET-MAD, with D3's dispersion, relaxed 32 placings, and has a work of separation of 2.07 J/m² for this one", "Mg₂Ge ends, before relaxing and in one cell of its face, in Mg₂Ge, Mg₂Ge at 2.2 Å", "CuSe₂ ends, before relaxing and in one cell of its face, in Se, Cu at 0.7 Å, Se at 1.4 Å"], "other_endings": [], "bonding": "shortest distance across 2.50 Å (Se–Mg, the film's atom first); contacts within 1.17 times their covalent radii and 0.7 Å of both atoms' shortest: Se–Mg 26.4 per nm² at 2.50–2.99 Å, Se–Ge 3.5 per nm² at 2.53–2.64 Å, Cu–Mg 3.5 per nm² at 2.84–2.90 Å", "structure": {"cell_A": [[0.0, 6.342, 0.0], [-8.97, 0.0, 0.0], [0.0, 0.0, 48.0]], "symbols": "Mg Mg Ge Mg Mg Ge Mg Mg Ge Mg Mg Ge Mg Mg Ge Mg Mg Ge Mg Mg Ge Mg Mg Ge Mg Mg Ge Mg Mg Ge Mg Mg Ge Mg Mg Ge Mg Mg Ge Mg Mg Ge Mg Mg Ge Mg Mg Ge Mg Mg Ge Mg Mg Ge Mg Mg Ge Mg Mg Ge Se Cu Se Se Cu Se Se Cu Se Se Cu Se Se Cu Se Se Cu Se Se Cu Se Se Cu Se Se Cu Se Se Cu Se Se Cu Se Se Cu Se", "substrate_atoms": 60, "positions_from_the_learned_potential_A": [[-4.48, 4.63, 7.53], [-4.48, 1.71, 7.53], [-2.24, 3.17, 7.43], [-2.24, 1.61, 9.68], [-2.24, 4.73, 9.68], [-4.48, 0.0, 9.65], [-4.48, 4.76, 11.95], [-4.48, 1.59, 11.95], [-2.24, 3.17, 11.95], [-2.24, 1.59, 14.19], [-2.24, 4.76, 14.19], [-4.48, 0.0, 14.19], [-4.48, 4.76, 16.43], [-4.48, 1.59, 16.43], [-2.24, 3.17, 16.43], [-2.24, 1.59, 18.68], [-2.24, 4.76, 18.68], [-4.48, 0.0, 18.68], [-4.48, 4.76, 20.92], [-4.48, 1.59, 20.92], [-2.24, 3.17, 20.92], [-2.23, 1.56, 23.16], [-2.26, 4.77, 23.16], [-4.5, 0.0, 23.13], [-4.43, 4.75, 25.49], [-4.54, 1.6, 25.39], [-2.23, 3.17, 25.26], [-2.58, 2.51, 27.77], [-1.32, 4.69, 29.45], [-3.39, 0.06, 27.37], [-8.97, 4.63, 7.53], [-8.97, 1.71, 7.53], [-6.73, 3.17, 7.43], [-6.73, 1.61, 9.68], [-6.73, 4.73, 9.68], [-8.97, 0.0, 9.65], [0.0, 4.76, 11.95], [0.0, 1.59, 11.95], [-6.73, 3.17, 11.95], [-6.73, 1.59, 14.19], [-6.73, 4.76, 14.19], [0.0, 0.0, 14.19], [0.0, 4.76, 16.43], [0.0, 1.59, 16.43], [-6.73, 3.17, 16.43], [-6.73, 1.59, 18.68], [-6.73, 4.76, 18.68], [0.0, 0.0, 18.68], [0.0, 4.76, 20.92], [0.0, 1.59, 20.92], [-6.73, 3.17, 20.92], [-6.74, 1.6, 23.22], [-6.71, 4.75, 23.23], [-8.96, 6.33, 23.14], [-0.0, 4.76, 25.44], [-0.0, 1.63, 25.45], [-6.71, 3.19, 25.48], [-5.0, 0.76, 29.7], [-6.76, 3.41, 28.28], [-0.83, 0.09, 27.49], [-1.22, 0.52, 40.57], [-3.54, 0.41, 39.64], [-3.05, 4.27, 39.3], [-3.0, 1.17, 37.39], [-3.55, 3.57, 36.78], [-4.1, 5.95, 36.03], [-1.1, 0.71, 34.45], [-3.58, 0.41, 33.63], [-3.07, 4.35, 33.01], [-3.06, 1.06, 31.29], [-3.9, 3.28, 31.1], [-6.95, 5.95, 28.55], [-4.21, 2.63, 40.57], [-6.53, 2.53, 39.64], [-6.04, 0.04, 39.3], [-5.99, 3.28, 37.39], [-6.54, 5.68, 36.78], [-7.09, 1.72, 36.03], [-4.17, 2.79, 34.38], [-6.57, 2.4, 33.61], [-6.01, 6.33, 32.88], [-6.23, 2.85, 30.87], [-6.83, 5.24, 30.85], [-0.24, 2.24, 28.86], [-7.2, 4.75, 40.57], [-0.55, 4.64, 39.64], [-0.06, 2.15, 39.3], [-0.01, 5.4, 37.39], [-0.56, 1.45, 36.78], [-1.11, 3.83, 36.03], [-7.02, 4.84, 34.37], [-0.59, 4.61, 33.74], [-0.01, 2.22, 33.01], [-0.11, 5.31, 31.49], [-0.72, 1.21, 30.98], [-3.84, 4.42, 28.89]], "relaxed_positions_A": [[-4.48, 4.63, 7.53], [-4.48, 1.71, 7.53], [-2.24, 3.17, 7.43], [-2.24, 1.61, 9.68], [-2.24, 4.73, 9.68], [-4.48, 0.0, 9.65], [-4.48, 4.76, 11.95], [-4.48, 1.59, 11.95], [-2.24, 3.17, 11.95], [-2.24, 1.59, 14.19], [-2.24, 4.76, 14.19], [-4.48, 0.0, 14.19], [-4.48, 4.76, 16.43], [-4.48, 1.59, 16.43], [-2.24, 3.17, 16.43], [-2.24, 1.59, 18.68], [-2.24, 4.76, 18.68], [-4.48, 0.0, 18.68], [-4.48, 4.76, 20.92], [-4.48, 1.59, 20.92], [-2.24, 3.17, 20.92], [-2.2, 1.57, 23.15], [-2.18, 4.72, 23.2], [-4.42, -0.06, 23.15], [-4.47, 4.81, 25.58], [-4.45, 1.68, 25.22], [-2.19, 3.22, 25.47], [-3.22, 2.33, 29.02], [-0.83, 4.82, 29.27], [-4.19, 0.34, 27.57], [-8.97, 4.63, 7.53], [-8.97, 1.71, 7.53], [-6.73, 3.17, 7.43], [-6.73, 1.61, 9.68], [-6.73, 4.73, 9.68], [-8.97, 0.0, 9.65], [0.0, 4.76, 11.95], [0.0, 1.59, 11.95], [-6.73, 3.17, 11.95], [-6.73, 1.59, 14.19], [-6.73, 4.76, 14.19], [0.0, 0.0, 14.19], [0.0, 4.76, 16.43], [0.0, 1.59, 16.43], [-6.73, 3.17, 16.43], [-6.73, 1.59, 18.68], [-6.73, 4.76, 18.68], [0.0, 0.0, 18.68], [0.0, 4.76, 20.92], [0.0, 1.59, 20.92], [-6.73, 3.17, 20.92], [-6.66, 1.53, 23.13], [-6.7, 4.72, 23.22], [-8.93, 6.31, 23.2], [0.12, 4.97, 25.74], [0.13, 1.82, 25.19], [-6.62, 3.15, 25.38], [-5.37, 0.21, 30.19], [-7.11, 3.16, 28.0], [-1.82, 1.03, 26.84], [-1.3, 0.63, 40.77], [-3.62, 0.52, 39.85], [-3.14, 4.38, 39.51], [-3.08, 1.28, 37.6], [-3.63, 3.68, 36.98], [-4.19, 6.05, 36.24], [-1.17, 0.8, 34.58], [-3.59, 0.54, 33.89], [-3.19, 4.5, 33.13], [-3.28, 1.37, 31.41], [-4.43, 3.56, 31.34], [-7.69, 5.67, 28.03], [-4.29, 2.74, 40.77], [-6.61, 2.64, 39.85], [-6.13, 0.15, 39.51], [-6.07, 3.39, 37.6], [-6.62, 5.79, 36.98], [-7.18, 1.83, 36.24], [-4.26, 2.91, 34.54], [-6.7, 2.61, 33.97], [-5.99, 6.54, 33.11], [-6.44, 2.68, 30.45], [-6.75, 4.64, 31.76], [-0.6, 2.2, 28.85], [-7.28, 4.86, 40.77], [-0.64, 4.75, 39.85], [-0.15, 2.26, 39.51], [-0.09, 5.5, 37.6], [-0.64, 1.56, 36.98], [-1.2, 3.94, 36.24], [-7.15, 5.0, 34.51], [-0.71, 4.68, 33.86], [-0.1, 2.33, 33.14], [-0.08, 5.39, 31.58], [-0.85, 1.25, 31.07], [-3.46, 4.83, 29.14]], "largest_force_eV_per_A": 0.041}, "notes_on_the_results": {"warnings": ["The Fermi level has reached r²SCAN's own valence band, whose carriers hold it back, so the barriers are less sure. The edges are read just behind the relaxed atoms.", "A negative barrier's size isn't reliable, since the edges were corrected after the charge had settled, and the k-mesh misses the band's extremum. It means that there is little or no barrier, and that the other is about the gap.", "The joined cell has rearranged, moving an atom of Mg in Mg₂Ge by 3.2 Å and an atom of Se in CuSe₂ by 4.1 Å, and another search could end elsewhere.", "The crystals have begun to react or mix, and the values include that. These atoms have lost at least half of their shortest bonds to their own crystal, and are bonded to the other: 3 Mg of Mg₂Ge (from Ge to Se) and 4 Se of CuSe₂ (from Cu to Mg)."]}, "run_times": ["structure search with the learned potential PET-MAD and D3 (96 atoms): 247 s on 16 vCPUs (AMD EPYC).", "r²SCAN+rVV10 potentials and edges of a bulk crystal in our DFT code (3 atoms): 4 s on 16 vCPUs (AMD EPYC).", "HSE06 band edges of a bulk crystal in our DFT code (3 atoms): 9 s on 16 vCPUs (AMD EPYC).", "r²SCAN+rVV10 relaxation of a slab in our DFT code, 3 runs (36 to 96 atoms): 52 to 761 s each on 16 vCPUs (AMD EPYC, Intel Xeon).", "r²SCAN+rVV10 single point of a slab in our DFT code, 3 runs (36 to 96 atoms): 56 to 286 s each on 16 vCPUs (Intel Xeon)."]}